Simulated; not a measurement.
{"formula": "RaAl2Se4", "space_group": "I422", "property": "band gap", "method": {"name": "HSE06, without phonons or spin–orbit coupling, but for the values that name the coupling", "program": "dft", "known_error": "In our tests on crystals other than halides to which it gave 4 to 6 eV, HSE06 missed 14 measured band gaps by 0.4 eV on average, nearly always too narrow, and 28 edges of absorption by as much, either way."}, "notes": ["The change that spin–orbit coupling makes to the gap is from HSE06 made self-consistent with it.", "The remaining notes are on the crystal's structure and ground state.", "Nearly all the compounds of Ra from which the hull is built are copies of like elements' compounds, so a missing competing phase is likelier than usual."], "structure": {"cell": {"a": 8.228, "c": 6.161}, "sites": [["Ra", "2a", 0, 0, 0], ["Al", "4c", 0, 0.5, 0], ["Se", "8j", 0.1579, 0.6579, 0.25]], "relaxed_in": "r²SCAN+rVV10", "starting_structure": "a guess, made by putting other elements into a known structure and scaling its cell"}, "values": {"band_gap_eV": 4.08, "gap_type": "direct", "valence_top_at": "Γ", "conduction_bottom_at": "Γ", "least_direct_gap_eV": 4.08, "band_gap_with_spin_orbit_eV": 3.92, "least_direct_gap_with_spin_orbit_eV": 3.92}, "ground_state": {"method": "r²SCAN+rVV10", "program": "dft", "energy_above_hull_meV_per_atom": 7, "band_gap_eV": 3.57, "band_gap_with_spin_orbit_eV": 3.44, "magnetic_order": "none"}, "notes_on_the_results": {"notes": ["The remaining notes are on the crystal's structure and ground state.", "The crystal lies 7 meV per atom above another structure of this formula, one built by analogy with a form of BaAl₂Se₄, in space group Cccm."]}, "run_times": {"this_property": ["HSE06 single point with band energies, 2 runs (7 atoms, 3×3×3 k-mesh): 7 s (bands at 1 k-point) and 13 s (bands at 6 k-points) on 16 vCPUs.", "HSE06+SOC single point with band energies (7 atoms, 3×3×3 k-mesh, bands at 1 k-point): 2.3 min on 32 vCPUs (Intel Xeon).", "Together these used 78 vCPU-minutes."]}}